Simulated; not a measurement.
{"formula": "In2S", "space_group": "P31m", "property": "pair of antisites", "of": {"defect": "In and S on each other's sites", "charge": 0}, "method": {"name": "r²SCAN+rVV10 supercell, relaxed in a fixed cell", "program": "dft", "known_error": "It wasn't checked against measurement; in our tests larger cells changed it by up to 0.52 eV, and may change it by more where the two atoms aren't neighbours or leave their sites."}, "notes": ["Two nearby atoms of unlike elements, from among In and S, were exchanged in a supercell of 54 atoms that repeats every 11.5 Å, and all atoms were relaxed in the fixed cell.", "An element's sites are numbered in the order in which the structure lists them."], "structure": {"cell": {"a": 6.62, "c": 5.867}, "sites": [["In", "3c", 0.2916, 0, 0], ["In", "3c", 0.6303, 0, 0.4122], ["S", "1a", 0, 0, 0.5993], ["S", "2b", "1/3", "2/3", 0.7488]], "relaxed_in": "r²SCAN+rVV10", "starting_structure": "a guess, made by putting other elements into another crystal's structure, and relaxing or resizing it with learned potentials"}, "values": {"energy_to_exchange_two_nearby_atoms_eV": 0.84}, "ground_state": {"method": "r²SCAN+rVV10", "program": "dft", "energy_above_hull_meV_per_atom": 79, "magnetic_order": "none"}, "notes_on_the_results": {"notes": ["The cheapest pair is In2–S2 (2.88 Å), whose exchange takes 0.84 eV.", "The mean distance to the atoms that were nearest to each site goes from 2.81 to 3.25 Å with S on In2's site (2 S and 1 In, which end at 2.57 to 3.73 Å) and from 2.83 to 3.04 Å with In on S2's site (5 In and 1 S, which end at 2.57 to 3.47 Å). Those atoms are each site's nearest before the swap, and needn't be so afterwards. The distances that shorten by 0.4 Å or more, to under 3.6 Å, are 2 In–S from 3.30 to 2.70 Å, 2 In–In from 3.64 to 3.20 Å and 1 In–S from 3.64 to 2.82 Å. In all, 1 S and 1 In move by 0.7 to 0.8 Å.", "One In lies 6.9 Å away, about as far as the supercell reaches, yet its bond to one S, which is 6.9 Å from the defect, goes from 2.89 to 3.06 Å. So the distortion may be that of the defect and its copies together, and a lone one's may differ. A learned potential (PET-OMat) finds the crystal itself ready to distort, which may be its own error, so DFT started from the undistorted crystal. Other minima weren't looked for, and one may be lower. Also relaxed: another In2–S2 (2.88 Å), at the same energy; In1–S1 (3.04 Å), at the same energy; In1–S2 (2.78 Å), at the same energy; another In1–S2 (2.78 Å), at the same energy; In2–S1 (2.68 Å), 0.02 eV higher. The relaxation kept any symmetry that the pair has, which may be all that stops its atoms from going back.", "The remaining notes are on the crystal's structure and ground state.", "The crystal's relaxation began in space group P3 with 9 atoms in the primitive cell, and ended within 0.03 Å of the higher symmetry of space group P31m."]}, "run_times": {"this_property": ["The learned potential PET-OMat, relaxations of a supercell with an antisite pair (54 atoms, 6 defect positions): 33 s on 16 vCPUs (AMD EPYC).", "r²SCAN+rVV10 relaxation in a fixed cell, 7 runs (54 atoms, 18 k-points): from 97 s (8 steps) to 4.1 min (17 steps) on 16 vCPUs (AMD EPYC), summing to 18 min.", "r²SCAN+rVV10 single point, 8 runs: from 14 s (9 atoms, 750 k-points) to 6.1 min (54 atoms, 5×5×5 k-mesh) on 16 vCPUs (AMD EPYC), summing to 30 min.", "r²SCAN+rVV10 single point (9 atoms, 108 k-points): 20 s on 4 vCPUs (Intel Xeon).", "Together these used 13 vCPU-hours.", "Its runs, timed or not, include those on the perfect crystal."]}}